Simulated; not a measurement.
{"series": "Whole layers on monolayer MoS₂", "what_changes": "the metal", "about": "These values are gathered from the members' own records, and the series may have further members that aren't given here. A pair of members is compared in the methods that have both. The methods disagree on it if two put it in opposite orders, each by more than any stated margin, and it's otherwise too close to tell if one is within that margin. Signs are counted likewise. A percentage is null where the mean size is within the margin. Agreement between methods doesn't show that they're right.", "quantities": [{"quantity": "layer 1's energy per atom over the bulk metal, in eV", "methods_and_checks": ["Slab DFT in our DFT code, on pseudomorphic layers in the face's smallest cell, whose stacking r²SCAN+rVV10 chose and each method relaxed (VASP's values are single points). A negative first layer wets. This method missed our own mark against measurements. In r²SCAN+rVV10 the first layer's sign gave the observed growth in 29 of 35 pairs, and wrongly said 'wets' in 1 and 'does not wet' in 5, while guessing that metals alone are wetted gets 29. Most of the latter misses are cobalt's. Real growth needn't be in equilibrium, and no nitride or carbide was among those pairs. On twelve of their own faces, metals' layers, which should be zero, were within 0.04 eV of it (about 1% of their cohesive energies). The smallest cell can hold a layer that isn't stable. "], "members": [{"member": "Ag", "r²SCAN+rVV10": 0.96, "PBEsol": 0.94, "rev-vdW-DF2": 0.79}, {"member": "Al", "r²SCAN+rVV10": 1.06, "PBEsol": 0.97, "rev-vdW-DF2": 0.84}, {"member": "Au", "r²SCAN+rVV10": 1.2, "PBEsol": 1.12, "rev-vdW-DF2": 0.98}, {"member": "Hf", "r²SCAN+rVV10": 0.94, "PBEsol": 0.91, "rev-vdW-DF2": 0.95}, {"member": "Ir", "r²SCAN+rVV10": 2.99, "PBEsol": 2.9, "rev-vdW-DF2": 2.8}, {"member": "Mo", "r²SCAN+rVV10": 2.57, "PBEsol": 2.36, "rev-vdW-DF2": 2.47}, {"member": "Nb", "note": "Its own record lists doubts.", "r²SCAN+rVV10": 1.59, "PBEsol": 1.51, "rev-vdW-DF2": 1.6}, {"member": "Os", "r²SCAN+rVV10": 3.8, "PBEsol": 3.68, "rev-vdW-DF2": 3.74}, {"member": "Pb", "note": "Its own record lists doubts.", "r²SCAN+rVV10": 0.51, "PBEsol": 0.56, "rev-vdW-DF2": 0.51}, {"member": "Pd", "note": "Its own record lists doubts.", "r²SCAN+rVV10": 1.29, "PBEsol": 1.19, "rev-vdW-DF2": 1.21}, {"member": "Pt", "note": "Its own record lists doubts.", "r²SCAN+rVV10": 1.94, "PBEsol": 1.91, "rev-vdW-DF2": 1.81}, {"member": "Re", "r²SCAN+rVV10": 3.71, "PBEsol": 3.43, "rev-vdW-DF2": 3.53}, {"member": "Rh", "r²SCAN+rVV10": 1.8, "PBEsol": 1.72, "rev-vdW-DF2": 1.79}, {"member": "Ru", "r²SCAN+rVV10": 2.45, "PBEsol": 2.46, "rev-vdW-DF2": 2.53}, {"member": "Ta", "r²SCAN+rVV10": 1.94, "PBEsol": 1.81, "rev-vdW-DF2": 1.9}, {"member": "Ti", "r²SCAN+rVV10": 0.67, "PBEsol": 0.64, "rev-vdW-DF2": 0.71}, {"member": "V", "note": "Its own record lists doubts.", "r²SCAN+rVV10": 1.49, "PBEsol": 1.48, "rev-vdW-DF2": 1.57}, {"member": "W", "r²SCAN+rVV10": 3.37, "PBEsol": 3.05, "rev-vdW-DF2": 3.16}, {"member": "Zn", "r²SCAN+rVV10": 0.92, "PBEsol": 0.87, "rev-vdW-DF2": 0.63}, {"member": "Zr", "r²SCAN+rVV10": 0.7, "PBEsol": 0.72, "rev-vdW-DF2": 0.76}], "agreement": {"margin": 0.04, "all methods": {"on_each_member's_sign": {"agree": 20, "disagree": 0}, "on_each_pair's_order": {"agree": 176, "disagree": 5, "too_close_to_tell": 9}}, "PBEsol against r²SCAN+rVV10": {"on_each_member's_sign": {"agree": 20, "disagree": 0}, "on_each_pair's_order": {"agree": 182, "disagree": 1, "too_close_to_tell": 7}, "mean_difference": -0.0835, "mean_absolute_difference_as_percent_of_the_mean_size": 5.1, "mean_absolute_difference_in_changes_between_members_as_percent_of_their_mean_size": 8.7}, "rev-vdW-DF2 against r²SCAN+rVV10": {"on_each_member's_sign": {"agree": 20, "disagree": 0}, "on_each_pair's_order": {"agree": 177, "disagree": 4, "too_close_to_tell": 9}, "mean_difference": -0.081, "mean_absolute_difference_as_percent_of_the_mean_size": 6.1, "mean_absolute_difference_in_changes_between_members_as_percent_of_their_mean_size": 11.4}}}, {"quantity": "layer 2's energy per atom over the bulk metal, in eV", "methods_and_checks": ["Slab DFT in our DFT code, on pseudomorphic layers in the face's smallest cell, whose stacking r²SCAN+rVV10 chose and each method relaxed (VASP's values are single points). A negative first layer wets. This method missed our own mark against measurements. In r²SCAN+rVV10 the first layer's sign gave the observed growth in 29 of 35 pairs, and wrongly said 'wets' in 1 and 'does not wet' in 5, while guessing that metals alone are wetted gets 29. Most of the latter misses are cobalt's. Real growth needn't be in equilibrium, and no nitride or carbide was among those pairs. On twelve of their own faces, metals' layers, which should be zero, were within 0.04 eV of it (about 1% of their cohesive energies). The smallest cell can hold a layer that isn't stable. "], "members": [{"member": "Ag", "r²SCAN+rVV10": 0.15, "PBEsol": 0.13, "rev-vdW-DF2": 0.15}, {"member": "Al", "r²SCAN+rVV10": 0.28, "PBEsol": 0.2, "rev-vdW-DF2": 0.21}, {"member": "Au", "r²SCAN+rVV10": 0.11, "PBEsol": 0.08, "rev-vdW-DF2": 0.12}, {"member": "Hf", "r²SCAN+rVV10": -0.18, "PBEsol": -0.22, "rev-vdW-DF2": -0.25}, {"member": "Ir", "r²SCAN+rVV10": 0.79, "PBEsol": 0.76, "rev-vdW-DF2": 0.71}, {"member": "Mo", "r²SCAN+rVV10": 0.02, "PBEsol": 0.14, "rev-vdW-DF2": -0.06}, {"member": "Nb", "note": "Its own record lists doubts.", "r²SCAN+rVV10": -0.02, "PBEsol": 0.01, "rev-vdW-DF2": -0.06}, {"member": "Os", "r²SCAN+rVV10": 0.88, "PBEsol": 0.65, "rev-vdW-DF2": 0.47}, {"member": "Pb", "note": "Its own record lists doubts.", "r²SCAN+rVV10": 0.09, "PBEsol": 0.13, "rev-vdW-DF2": 0.16}, {"member": "Pd", "note": "Its own record lists doubts.", "r²SCAN+rVV10": 0.46, "PBEsol": 0.53, "rev-vdW-DF2": 0.37}, {"member": "Pt", "note": "Its own record lists doubts.", "r²SCAN+rVV10": 0.36, "PBEsol": 0.31, "rev-vdW-DF2": 0.27}, {"member": "Re", "r²SCAN+rVV10": -0.24, "PBEsol": -0.1, "rev-vdW-DF2": -0.3}, {"member": "Rh", "r²SCAN+rVV10": 0.86, "PBEsol": 1.16, "rev-vdW-DF2": 0.92}, {"member": "Ru", "r²SCAN+rVV10": 0.95, "PBEsol": 1.19, "rev-vdW-DF2": 0.99}, {"member": "Ta", "r²SCAN+rVV10": 0.01, "PBEsol": -0.02, "rev-vdW-DF2": -0.08}, {"member": "Ti", "r²SCAN+rVV10": -0.06, "PBEsol": 0.0, "rev-vdW-DF2": -0.04}, {"member": "V", "note": "Its own record lists doubts.", "r²SCAN+rVV10": 0.05, "PBEsol": 0.39, "rev-vdW-DF2": 0.28}, {"member": "W", "r²SCAN+rVV10": -0.06, "PBEsol": 0.05, "rev-vdW-DF2": -0.17}, {"member": "Zn", "r²SCAN+rVV10": 0.25, "PBEsol": 0.21, "rev-vdW-DF2": 0.24}, {"member": "Zr", "r²SCAN+rVV10": -0.13, "PBEsol": -0.17, "rev-vdW-DF2": -0.2}], "agreement": {"margin": 0.04, "all methods": {"on_each_member's_sign": {"agree": 15, "disagree": 2, "too_close_to_tell": 3}, "on_each_pair's_order": {"agree": 158, "disagree": 11, "too_close_to_tell": 21}}, "PBEsol against r²SCAN+rVV10": {"on_each_member's_sign": {"agree": 15, "disagree": 1, "too_close_to_tell": 4}, "on_each_pair's_order": {"agree": 161, "disagree": 10, "too_close_to_tell": 19}, "mean_difference": 0.043, "mean_absolute_difference_as_percent_of_the_mean_size": 34.3, "mean_absolute_difference_in_changes_between_members_as_percent_of_their_mean_size": 36.1}, "rev-vdW-DF2 against r²SCAN+rVV10": {"on_each_member's_sign": {"agree": 16, "disagree": 0, "too_close_to_tell": 4}, "on_each_pair's_order": {"agree": 166, "disagree": 4, "too_close_to_tell": 20}, "mean_difference": -0.042, "mean_absolute_difference_as_percent_of_the_mean_size": 28.6, "mean_absolute_difference_in_changes_between_members_as_percent_of_their_mean_size": 28.0}}}]}